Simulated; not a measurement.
{"property": "migration barrier, by several methods", "host": "InP", "host_structure": "zinc-blende", "defect": "interstitial He", "charge": 0, "unpaired_electrons": 0, "definition": "The highest point of the lowest path that was found on which the guest can travel without end in at least one direction, counted from the defect's lowest form (a form is a relaxed local minimum), at a fixed charge and spin. As for diffusion in equilibrium, the path needn't pass through that form, though a guest that starts there has to get out of it first. The guest may take a host atom's site while that atom stays beside it (within 3.3 Å for the lowest form, unless the path has a lower one, and about 4.7 Å on the way, or 0.3 Å more in the larger cell). It leaves out the energy to form the defect, and any trapping at others. That path is r²SCAN's, for travel in all three dimensions. Only this charge was tried. It needn't be the stable one at a given Fermi level.", "in_every_method": "The structures are r²SCAN's, in fixed supercells on the host's r²SCAN lattice, and the other methods' values are at those. A method shares the doubts of those that it builds on. There is no zero-point, thermal or spin–orbit term, and the two functionals have no added dispersion term. The values are for supercells with no spin polarisation, and a state with opposite moments on two parts of the defect can be lower.", "check_against_measurements": "The measured barriers were of guests and vacancies, mostly in silicon, all under 2.1 eV, and none of a halogen. RPA+ and CCSD(T) came no nearer than r²SCAN. The search can miss a lower form or path, which no later method would mend, and a measured barrier can include trapping or be along a harder direction.", "methods": [{"method": "r²SCAN", "program": "dft", "how": "Plane-wave PAW DFT, on the host's r²SCAN lattice, with the supercell fixed and all atoms free. Forms were relaxed from many starts and joined by climbing-image elastic bands, in r²SCAN at 420 eV, in 64 sites with 2×2×2 k-points. The search then went on from its low forms and hops in 216 sites with one mean-value k-point. In all it took 42 relaxations and 10 bands in r²SCAN. r²SCAN's barrier is from single points on the deciding structures, at 520 eV with 2×2×2 k-points. Those runs were made earlier, and aren't among the times below.", "known_error": "It missed 20 measured barriers in covalent semiconductors by 0.11 eV on average (at worst 0.75 too low).", "barrier_eV": 0.55}, {"method": "HSE06", "program": "dft", "how": "r²SCAN's value, plus the change from r²SCAN to HSE06 in self-consistent single points, in 64 sites at 520 eV with 2×2×2 k-points.", "known_error": "It missed 20 measured barriers in covalent semiconductors by 0.14 eV on average (at worst 0.76 too low).", "barrier_eV": 0.52}, {"method": "RPA+ on r²SCAN's orbitals", "program": "dft", "how": "r²SCAN's value, plus the change from r²SCAN to exact exchange with random-phase correlation and a local short-range correction, evaluated once on r²SCAN's orbitals. That is for the whole cell of 64 sites at 500 eV, without the cores' correlation, at the one k-point (½, ½, 0).", "known_error": "It missed 19 measured barriers in covalent semiconductors by 0.11 eV on average (at worst 0.78 too low). Another k-point moved its change by up to 0.24 eV in a test with a small gap, and by 0.03 or less in four others.", "barrier_eV": 0.54, "each_run_with_its_scf": ["18.9 minutes on 32 vCPUs, with 20 GiB", "19.4 minutes on 32 vCPUs, with 20 GiB"]}, {"method": "RPA+ on HSE06's orbitals", "program": "dft", "how": "HSE06's value, plus the change from HSE06 to exact exchange with random-phase correlation and a local short-range correction, evaluated once on HSE06's orbitals. That is for the whole cell of 64 sites at 500 eV, without the cores' correlation, at the one k-point (½, ½, 0).", "known_error": "It missed 20 measured barriers in covalent semiconductors by 0.11 eV on average (at worst 0.77 too low). Other k-points moved its change by up to 0.05 eV in five hops in Si and Ge.", "barrier_eV": 0.54, "each_run_with_its_scf": ["25.8 minutes on 32 vCPUs, with 27 GiB", "25.1 minutes on 32 vCPUs, with 27 GiB"]}, {"method": "CCSD(T) embedded in RPA+", "program": "dft", "how": "The value in RPA+ on HSE06's orbitals, plus the change when coupled cluster with singles, doubles and perturbative triples replaces it for 66 electrons on and around 1 He, 3 P and 4 In, in the same cell and at the same k-point. It keeps about 8 to 11 virtual natural orbitals for each occupied one, with an MP2 correction for more. The rest of the crystal stays in RPA+.", "known_error": "It missed 20 measured barriers in covalent semiconductors by 0.11 eV on average (at worst 0.73 too low). A larger region or more virtual orbitals moved it by up to 0.03 eV in five simple closed-shell hops.", "doubts": ["Some of these results are doubtful; see the notes after them."], "barrier_eV": 0.55, "each_run_with_its_scf_and_rpa": ["78.1 minutes on 60 vCPUs, with 51 GiB", "60.0 minutes on 60 vCPUs, with 57 GiB"], "notes_on_the_results": {"doubts": ["The region's orbitals weren't clearly set apart from the rest in both structures, so the two regions may not be alike."]}}], "warnings_in_those_runs": {"correlation_precision": "With these settings, the correlated method runs partly below double precision."}, "structures": {"about": "r²SCAN's places in the smaller cell, in Å, of the atoms near the change, at the minimum and then at the saddle, where like atoms are paired by nearness. The saddle needn't lie beside the minimum, so the arrows needn't show a single hop, and an atom's periodic image may be nearer to the guest than the place that is shown. A star marks CCSD(T)'s region.", "unit_cell_ang": [[5.907, 0.0, 0.0], [0.0, 5.907, 0.0], [0.0, 0.0, 5.907]], "supercell_ang": [[0.0, 0.0, 11.814], [11.814, 0.0, 0.0], [0.0, 11.814, 0.0]], "atoms": ["He* 0.00 0.00 0.00 → 0.77 0.77 0.77", "P* 2.95 0.00 0.00 → 2.99 -0.04 -0.05", "P* 0.00 2.96 0.00 → -0.05 2.99 -0.05", "P* 0.00 0.00 2.95 → -0.05 -0.05 2.99", "In* 1.51 -1.51 1.51 → 1.52 -1.53 1.52", "In* 1.51 1.51 -1.51 → 1.52 1.52 -1.53", "In* -1.51 1.51 1.51 → -1.53 1.52 1.52", "In* -1.51 -1.51 -1.51 → -1.46 -1.46 -1.46", "P 0.00 0.00 -2.95 → 0.01 0.01 -2.95", "P -2.96 0.00 0.00 → -2.95 0.01 0.01", "P 0.00 -2.96 0.00 → 0.01 -2.95 0.01"]}, "run_times": ["r²SCAN single point, in the DFT code, 2 runs (65 atoms): 21 to 22 s each on 16 vCPUs (AMD EPYC).", "HSE06 single point, in the DFT code, 2 runs (65 atoms): 248 to 249 s each on 16 vCPUs (AMD EPYC).", "RPA+ single point on r²SCAN's orbitals, in the DFT code, 2 runs (65 atoms): 1,137 to 1,166 s each on 32 vCPUs (AMD EPYC).", "RPA+ single point on HSE06's orbitals, in the DFT code, 2 runs (65 atoms): 1,509 to 1,550 s each on 32 vCPUs (AMD EPYC).", "CCSD(T) within RPA+ single point on HSE06's orbitals, in the DFT code, with no result, 2 runs (65 atoms): 2,382 to 2,507 s each on 32 vCPUs (AMD EPYC).", "CCSD(T) within RPA+ single point on HSE06's orbitals, in the DFT code, 2 runs (65 atoms): 3,602 to 4,688 s each on 60 vCPUs (Intel Xeon)."]}